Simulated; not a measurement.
{"formula": "Mg4Cu5Zn", "space_group": "P4/mmm", "property": "Bader charges", "method": {"name": "r²SCAN, with Bader's analysis of the density", "program": "our DFT code", "known_error": "In our tests on over 100 crystals, our DFT code's and VASP's mean charges of an element differed by 0.01 e in the median, and by about 0.3 e at most, in perchlorates, where our DFT code's match a calculation with all the electrons."}, "notes": ["Sites are numbered by element in the order of the structure's list, and are given only where an element's atoms differ by 0.05 e or more.", "A Bader charge is not an oxidation state: in a salt it's usually smaller, and in an alloy it also counts how the atoms share the space.", "Our own script averages the atoms' charges, and gives any maximum of the density on a bond between two like atoms of a non-metal or metalloid to those atoms.", "Electrons between the atoms, as in an electride, count as an atom's unless the density has a maximum there."], "structure": {"cell": {"a": 3.061, "c": 15.583}, "sites": [["Mg", "2g", 0, 0, 0.1029], ["Mg", "2g", 0, 0, 0.3091], ["Cu", "1c", 0.5, 0.5, 0], ["Cu", "2h", 0.5, 0.5, 0.2061], ["Cu", "2h", 0.5, 0.5, 0.4153], ["Zn", "1b", 0, 0, 0.5]], "relaxed_in": "r²SCAN", "starting_structure": "a guess, made by putting other elements into a known structure and scaling its cell"}, "values": {"mean_charges_e": {"Mg": 1.56, "Cu": -1.26, "Zn": 0.06}, "charges_of_unlike_sites_e": {"Cu1": -1.56, "Cu2": -1.57, "Cu3": -0.79}, "mean_basin_volumes_Å3": {"Mg": 5.8, "Cu": 21.9, "Zn": 13.4}}, "ground_state": {"method": "r²SCAN", "program": "our DFT code", "energy_above_hull_meV_per_atom": 77, "magnetic_order": "none"}, "run_times": {"this_property": ["Our DFT code, r²SCAN single point with Bader charges (10 atoms, 576 k-points): 32 s on 4 vCPUs (Intel Xeon)."]}}